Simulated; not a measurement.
{"subject": "Diffusion of Mg along the Σ3 (112)[1-10] symmetric tilt boundary of Cu (fcc)", "series": ["Solutes and the host's own atoms diffusing along the Σ3 (112)[1-10] symmetric tilt boundary of Cu (fcc), in which the moving element changes", "Diffusion of Mg along grain boundaries of Cu (fcc), in which the boundary changes", "Diffusion of Mg along the Σ3 (112)[1-10] symmetric tilt boundary of metals, in which the host changes"], "method": "Plane-wave PAW r²SCAN, at a cutoff of 450 eV, with no spin–orbit coupling, zero-point energy, tunnelling or entropy. The periodic cell has 232 sites and one defect, 8.0 Å from its images. Its size is fixed, as are the atoms at its second boundary, 21.3 Å away. The perfect crystal's cell has 108 sites, and meshes that are about as dense. A learned potential proposed the defect's forms and the hops between them, some of several atoms at once, within about 4.5 Å of the boundary. An optimiser of ours then relaxed on r²SCAN's forces the forms that might be lowest, and the forms and saddles of the lowest routes, aiming at 0.03 eV/Å, on 6 k-points and with a Gaussian smearing of 0.25 eV. Those runs had no spin. It passed by those of the host's hops that the potential, corrected by the case's DFT results, put about 0.3 eV or more under their route's top. Hops in which atoms pass from site to site in a ring round the cell were left out. Each relaxed hop was traced from end to end, in steps that move no atom by more than about 1 Å, so a short one may have no points but its ends and its top. No frequencies were calculated. Each energy is a single point on 21 k-points, with a search for lower electronic states, extrapolated from a smearing of 0.15 eV. There the program solves a few k-points and interpolates to the rest, and the search's trials take a coarser mesh. The other methods are such single points on r²SCAN's deciding structures, on 21 k-points, scaled to their own volume of Cu: PBEsol (360 eV, lengths × 0.9964) and RPBE (360 eV, lengths × 1.0269). Lengths, charges and moments are r²SCAN's. A route is a chain of hops that carries Mg on without end, at least partly along the named direction, and its migration barrier is its highest point over that defect's lowest form. A guest and its vacancy or extra atom travel together, within about half the cell's width, so routes on which they part are left out. Each activation energy counts from the lowest state in its own cell, so where the boundary binds the mover it can have a higher one than the crystal and still carry more. An activation energy adds the cost of forming that defect from the lowest state of Mg in the same cell, with the host's atoms taken from or given to the perfect crystal.", "known_errors": "In random cases without a gap, a second search, twice as hard and on another potential, changed the easiest direction's value by 0.03 eV on average (2% of the mean value), and by over 0.1 eV in 4 of 32, and the other direction's by 0.02 eV on average (1% of the mean value), and by over 0.1 eV in 3 of 32. In tests, mostly of metals' grain boundaries, a new search in a cell of about twice the area changed the easiest direction's value by 0.15 eV on average (8% of the mean value), and by over 0.1 eV in 7 of 12, and the other direction's by 0.13 eV on average (6% of the mean value), and by over 0.1 eV in 3 of 11. One ordered boundary or interface at 0 K isn't a real one, which is more disordered and has many routes.", "lab_check": "This sort missed its lab check, of activation energies in metals. Differences between guests in one metal were off by 0.41 eV, or 148% of their measured size. Differences between metals' self-diffusion were off by 0.50 eV, or 54% of their measured size. Most guests' measurements are of the triple product, which includes segregation, and were compared with the route's top over the guest in the perfect crystal. The median of three of our higher-energy boundaries stood for a polycrystal. Each was taken in its easiest direction, though a real polycrystal needs the harder ones too.", "clean_boundary": {"method": "r²SCAN", "crystal": "fcc", "sigma": 3, "disorientation_deg": 60.0, "energy_J_m2": 0.657, "excess_volume_A": 0.1, "work_of_separation_J_m2": 2.94, "roomiest_hole_radius_A": 1.91, "roomiest_hole_radius_in_the_bulk_A": 1.79, "repeat_in_coincidence_cells": 1, "found_by": "A search of 1,000 trials on interatomic potentials, ranked by the learned PET-MAD, varied the grains' slide, the boundary's number of atoms and its repeat, at the crystal's composition. r²SCAN relaxed the lowest candidates, and this is the lowest of those that ended soundly, or the simplest that ties with it."}, "in_the_perfect_crystal": [{"defect": "Mg on a site", "searched": {"PET-MAD": {"starts": 5, "forms": 1}, "r²SCAN": {"forms": 1}}, "forms": [{"form": "A", "Mg": {"neighbours_A": {"Cu": [2.58, 2.58, 2.58, 2.58, 2.58, 2.58, 2.58, 2.58, 2.58, 2.58, 2.58, 2.58]}, "next_atom_beyond_those_A": 3.57, "Voronoi_volume_A3": 12.2, "from_the_nearest_Cu_site_A": 0.0, "Bader_charge_e": 1.59}, "over_the_lowest_form_eV": {"r²SCAN": 0.0}}], "lowest_form_over_the_lowest_state_of_Mg_here_eV": {"r²SCAN": 0.0, "PBEsol": 0.0, "RPBE": 0.0}}, {"defect": "Mg in place of Cu, with one Cu vacancy", "searched": {"PET-MAD": {"starts": 20, "forms": 6, "paths": 9}, "r²SCAN": {"forms": 2, "paths": 2, "further_tops_looked_at": 1}}, "forms": [{"form": "A", "Mg": {"neighbours_A": {"Cu": [2.53, 2.53, 2.53, 2.53, 2.57, 2.57, 2.66, 2.66, 2.66, 2.66, 2.74]}, "next_atom_beyond_those_A": 3.36, "Voronoi_volume_A3": 13.7, "from_the_nearest_Cu_site_A": 0.22, "Bader_charge_e": 1.58}, "emptiest_Cu_site_before_it_was_emptied": {"neighbours_A": {"Cu": [2.53, 2.53, 2.53, 2.53, 2.53, 2.53, 2.53, 2.53, 2.53, 2.53, 2.53, 2.53]}, "next_atom_beyond_those_A": 3.58, "Voronoi_volume_A3": 11.4}, "nearest_atom_to_that_site_now_A": 2.31, "Mg_to_that_A": 2.31, "over_the_lowest_form_eV": {"r²SCAN": 0.0}}, {"form": "B", "Mg": {"neighbours_A": {"Cu": [2.57, 2.58, 2.58, 2.58, 2.58, 2.58, 2.58, 2.59, 2.59, 2.59, 2.59, 2.59]}, "next_atom_beyond_those_A": 3.55, "Voronoi_volume_A3": 12.2, "from_the_nearest_Cu_site_A": 0.02, "Bader_charge_e": 1.59}, "emptiest_Cu_site_before_it_was_emptied": {"neighbours_A": {"Cu": [2.53, 2.53, 2.53, 2.53, 2.53, 2.53, 2.53, 2.53, 2.53, 2.53, 2.53, 2.53]}, "next_atom_beyond_those_A": 3.58, "Voronoi_volume_A3": 11.4}, "nearest_atom_to_that_site_now_A": 2.46, "Mg_to_that_A": 4.36, "over_the_lowest_form_eV": {"r²SCAN": 0.14}}], "lowest_form_over_the_lowest_state_of_Mg_here_eV": {"r²SCAN": 1.02, "PBEsol": 1.09, "RPBE": 0.89}, "main_hops": [{"hop": 1, "between_forms": ["A", "A"], "atoms_that_move_A": [["Mg", 2.08]], "Mg_at_the_top": {"neighbours_A": {"Cu": [2.42, 2.42, 2.42, 2.42, 2.77, 2.77, 2.77, 2.77]}, "next_atom_beyond_those_A": 3.29, "Voronoi_volume_A3": 15.1, "Bader_charge_e": 1.58}, "top_over_its_two_ends_eV": {"r²SCAN": [0.35, 0.35]}, "top_over_the_lowest_form_eV": {"r²SCAN": 0.35}}, {"hop": 2, "between_forms": ["A", "B"], "atoms_that_move_A": [["Cu", 2.44]], "Cu_at_the_top": {"neighbours_A": {"Cu": [2.33, 2.34, 2.34, 2.34]}, "next_atom_beyond_those_A": 2.7, "Voronoi_volume_A3": 14.4, "Bader_charge_e": 0.04}, "top_over_its_two_ends_eV": {"r²SCAN": [0.77, 0.63]}, "top_over_the_lowest_form_eV": {"r²SCAN": 0.77}}], "lowest_route_in_any_direction": {"hops_in_a_repeat": 7, "repeat_A": 2.53, "highest_hop": 2, "migration_barrier_eV": {"r²SCAN": 0.77, "PBEsol": 0.79, "RPBE": 0.66}}}, {"defect": "Mg as an interstitial, or on a site beside an interstitial Cu atom", "not_calculated": "The learned potential put this defect's forms, and any routes that it found, over 1 eV above another's."}], "at_the_boundary": [{"defect": "Mg on a site", "searched": {"PET-MAD": {"starts": 28, "forms": 12}, "r²SCAN": {"forms": 3}}, "forms": [{"form": "A", "Mg": {"height_A": 0.9, "neighbours_A": {"Cu": [2.52, 2.55, 2.55, 2.6, 2.6, 2.61, 2.61, 2.64, 2.85, 2.85, 2.91, 2.91, 3.0]}, "next_atom_beyond_those_A": 3.41, "Voronoi_volume_A3": 13.4, "from_the_nearest_Cu_site_A": 0.13, "Bader_charge_e": 1.59}, "over_the_lowest_form_eV": {"r²SCAN": 0.0}}, {"form": "B", "Mg": {"height_A": 1.52, "neighbours_A": {"Cu": [2.56, 2.56, 2.58, 2.58, 2.61, 2.61, 2.66, 2.66, 2.7, 2.71, 2.71, 2.8, 2.8]}, "next_atom_beyond_those_A": 3.55, "Voronoi_volume_A3": 12.8, "from_the_nearest_Cu_site_A": 0.04, "Bader_charge_e": 1.59}, "over_the_lowest_form_eV": {"r²SCAN": 0.05}}, {"form": "C", "Mg": {"height_A": 3.17, "neighbours_A": {"Cu": [2.53, 2.53, 2.53, 2.58, 2.58, 2.61, 2.62, 2.76, 2.76, 2.77, 2.77, 2.84, 2.85]}, "next_atom_beyond_those_A": 3.48, "Voronoi_volume_A3": 13.0, "from_the_nearest_Cu_site_A": 0.08, "Bader_charge_e": 1.59}, "over_the_lowest_form_eV": {"r²SCAN": 0.07}}], "lowest_form_over_the_lowest_state_of_Mg_here_eV": {"r²SCAN": 0.0, "PBEsol": 0.0, "RPBE": 0.0}}, {"defect": "Mg in place of Cu, with one Cu vacancy", "searched": {"PET-MAD": {"starts": 272, "forms": 268, "paths": 557}, "r²SCAN": {"forms": 20, "paths": 16, "further_tops_looked_at": 9}}, "forms": [{"form": "A", "Mg": {"height_A": 1.58, "neighbours_A": {"Cu": [2.46, 2.58, 2.58, 2.7, 2.7, 2.88, 2.88, 2.92, 2.92, 3.0, 3.01, 3.01]}, "next_atom_beyond_those_A": 3.16, "Voronoi_volume_A3": 15.6, "from_the_nearest_Cu_site_A": 0.95, "Bader_charge_e": 1.6}, "emptiest_Cu_site_before_it_was_emptied": {"height_A": 0.14, "neighbours_A": {"Cu": [2.41, 2.44, 2.49, 2.49, 2.53, 2.53, 2.54, 2.54, 2.55, 2.55, 2.56]}, "next_atom_beyond_those_A": 3.46, "Voronoi_volume_A3": 11.7}, "nearest_atom_to_that_site_now_A": 1.48, "Mg_to_that_A": 1.48, "over_the_lowest_form_eV": {"r²SCAN": 0.0}}, {"form": "B", "Mg": {"height_A": 1.57, "neighbours_A": {"Cu": [2.57, 2.57, 2.65, 2.65, 2.65, 2.68, 2.68, 2.76, 2.76]}, "next_atom_beyond_those_A": 3.09, "Voronoi_volume_A3": 15.3, "from_the_nearest_Cu_site_A": 0.29, "Bader_charge_e": 1.59}, "emptiest_Cu_site_before_it_was_emptied": {"height_A": 2.53, "neighbours_A": {"Cu": [2.41, 2.46, 2.48, 2.5, 2.5, 2.53, 2.53, 2.53, 2.53, 2.58, 2.58]}, "next_atom_beyond_those_A": 3.49, "Voronoi_volume_A3": 11.7}, "nearest_atom_to_that_site_now_A": 1.37, "Mg_to_that_A": 4.19, "host_atoms_well_off_their_sites": 6, "over_the_lowest_form_eV": {"r²SCAN": 0.06}}, {"form": "C", "Mg": {"height_A": 0.62, "neighbours_A": {"Cu": [2.57, 2.57, 2.64, 2.65, 2.65, 2.68, 2.69, 2.76, 2.76]}, "next_atom_beyond_those_A": 3.09, "Voronoi_volume_A3": 15.3, "from_the_nearest_Cu_site_A": 0.3, "Bader_charge_e": 1.59}, "emptiest_Cu_site_before_it_was_emptied": {"height_A": 0.14, "neighbours_A": {"Cu": [2.41, 2.44, 2.49, 2.49, 2.53, 2.53, 2.54, 2.54, 2.55, 2.55, 2.56]}, "next_atom_beyond_those_A": 3.46, "Voronoi_volume_A3": 11.7}, "nearest_atom_to_that_site_now_A": 2.19, "Mg_to_that_A": 2.19, "over_the_lowest_form_eV": {"r²SCAN": 0.06}}, {"form": "D", "Mg": {"height_A": 1.91, "neighbours_A": {"Cu": [2.45, 2.55, 2.55, 2.69, 2.69, 2.83, 2.83, 2.97, 2.97, 3.04, 3.04, 3.05, 3.05]}, "next_atom_beyond_those_A": 3.15, "Voronoi_volume_A3": 15.5, "from_the_nearest_Cu_site_A": 0.74, "Bader_charge_e": 1.6}, "emptiest_Cu_site_before_it_was_emptied": {"height_A": 1.11, "neighbours_A": {"Cu": [2.45, 2.45, 2.47, 2.47, 2.48, 2.51, 2.51, 2.53, 2.53, 2.56, 2.56]}, "next_atom_beyond_those_A": 3.45, "Voronoi_volume_A3": 11.6}, "nearest_atom_to_that_site_now_A": 1.81, "Mg_to_that_A": 1.81, "over_the_lowest_form_eV": {"r²SCAN": 0.14}}, {"form": "E", "Mg": {"height_A": 0.91, "neighbours_A": {"Cu": [2.49, 2.54, 2.55, 2.64, 2.67, 2.71, 2.77, 2.78, 2.85, 2.91, 3.0, 3.01]}, "next_atom_beyond_those_A": 3.18, "Voronoi_volume_A3": 15.2, "from_the_nearest_Cu_site_A": 0.3, "Bader_charge_e": 1.59}, "emptiest_Cu_site_before_it_was_emptied": {"height_A": 0.87, "neighbours_A": {"Cu": [2.44, 2.45, 2.45, 2.5, 2.5, 2.53, 2.53, 2.56, 2.71, 2.71, 2.79, 2.79]}, "next_atom_beyond_those_A": 3.19, "Voronoi_volume_A3": 12.0}, "nearest_atom_to_that_site_now_A": 2.14, "Mg_to_that_A": 2.27, "over_the_lowest_form_eV": {"r²SCAN": 0.26}}, {"form": "F", "Mg": {"height_A": 0.81, "neighbours_A": {"Cu": [2.47, 2.48, 2.59, 2.59, 2.6, 2.62, 2.65, 2.76, 2.78, 2.78]}, "next_atom_beyond_those_A": 3.14, "Voronoi_volume_A3": 14.3, "from_the_nearest_Cu_site_A": 0.42, "Bader_charge_e": 1.57}, "emptiest_Cu_site_before_it_was_emptied": {"height_A": 0.92, "neighbours_A": {"Cu": [2.42, 2.42, 2.45, 2.45, 2.45, 2.45, 2.49, 2.49, 2.52, 2.53, 2.53, 2.93]}, "next_atom_beyond_those_A": 3.57, "Voronoi_volume_A3": 11.0}, "nearest_atom_to_that_site_now_A": 2.03, "Mg_to_that_A": 2.03, "over_the_lowest_form_eV": {"r²SCAN": 0.35}}, {"form": "G", "Mg": {"height_A": 0.92, "neighbours_A": {"Cu": [2.53, 2.54, 2.56, 2.58, 2.59, 2.62, 2.62, 2.63, 2.79, 2.8, 2.89, 2.9, 2.96]}, "next_atom_beyond_those_A": 3.4, "Voronoi_volume_A3": 13.3, "from_the_nearest_Cu_site_A": 0.19, "Bader_charge_e": 1.59}, "emptiest_Cu_site_before_it_was_emptied": {"height_A": 0.14, "neighbours_A": {"Cu": [2.41, 2.44, 2.49, 2.49, 2.53, 2.53, 2.54, 2.54, 2.55, 2.55, 2.56]}, "next_atom_beyond_those_A": 3.46, "Voronoi_volume_A3": 11.7}, "nearest_atom_to_that_site_now_A": 2.16, "Mg_to_that_A": 3.67, "over_the_lowest_form_eV": {"r²SCAN": 0.39}}, {"form": "H", "Mg": {"height_A": 1.12, "neighbours_A": {"Cu": [2.5, 2.52, 2.52, 2.53, 2.55, 2.58, 2.58, 2.58, 2.59, 2.63, 2.63]}, "next_atom_beyond_those_A": 3.41, "Voronoi_volume_A3": 12.5, "from_the_nearest_Cu_site_A": 0.03, "Bader_charge_e": 1.58}, "emptiest_Cu_site_before_it_was_emptied": {"height_A": 0.14, "neighbours_A": {"Cu": [2.41, 2.44, 2.49, 2.49, 2.53, 2.53, 2.54, 2.54, 2.55, 2.55, 2.56]}, "next_atom_beyond_those_A": 3.46, "Voronoi_volume_A3": 11.7}, "nearest_atom_to_that_site_now_A": 2.27, "Mg_to_that_A": 3.62, "over_the_lowest_form_eV": {"r²SCAN": 0.77}}, {"form": "I", "Mg": {"height_A": 1.11, "neighbours_A": {"Cu": [2.5, 2.52, 2.52, 2.55, 2.57, 2.57, 2.58, 2.58, 2.58, 2.64, 2.64]}, "next_atom_beyond_those_A": 3.42, "Voronoi_volume_A3": 12.6, "from_the_nearest_Cu_site_A": 0.07, "Bader_charge_e": 1.58}, "emptiest_Cu_site_before_it_was_emptied": {"height_A": 2.53, "neighbours_A": {"Cu": [2.41, 2.46, 2.48, 2.5, 2.5, 2.53, 2.53, 2.53, 2.53, 2.58, 2.58]}, "next_atom_beyond_those_A": 3.49, "Voronoi_volume_A3": 11.7}, "nearest_atom_to_that_site_now_A": 2.23, "Mg_to_that_A": 3.59, "over_the_lowest_form_eV": {"r²SCAN": 0.8}}], "lowest_form_over_the_lowest_state_of_Mg_here_eV": {"r²SCAN": 0.58, "PBEsol": 0.62, "RPBE": 0.5}, "main_hops": [{"hop": 1, "between_forms": ["E", "E"], "atoms_that_move_A": [["Mg", 2.0]], "Mg_at_the_top": {"height_A": 0.86, "neighbours_A": {"Cu": [2.39, 2.46, 2.68, 2.69, 2.7, 2.7, 2.8, 2.81]}, "next_atom_beyond_those_A": 3.23, "Voronoi_volume_A3": 16.6, "Bader_charge_e": 1.59}, "top_over_its_two_ends_eV": {"r²SCAN": [0.19, 0.19]}, "top_over_the_lowest_form_eV": {"r²SCAN": 0.45}}, {"hop": 2, "between_forms": ["E", "G"], "atoms_that_move_A": [["Cu", 2.14]], "Cu_at_the_top": {"height_A": 0.27, "neighbours_A": {"Cu": [2.42, 2.42, 2.46, 2.48, 2.66, 2.69, 2.73, 2.85], "Mg": [2.79]}, "next_atom_beyond_those_A": 3.13, "Voronoi_volume_A3": 14.9, "Bader_charge_e": -0.03}, "top_over_its_two_ends_eV": {"r²SCAN": [0.27, 0.14]}, "top_over_the_lowest_form_eV": {"r²SCAN": 0.53}}, {"hop": 3, "between_forms": ["C", "G"], "atoms_that_move_A": [["Cu", 2.41]], "Cu_at_the_top": {"height_A": 0.31, "neighbours_A": {"Cu": [2.33, 2.39, 2.39, 2.47, 2.56, 2.66, 2.9], "Mg": [2.62]}, "next_atom_beyond_those_A": 2.99, "Voronoi_volume_A3": 13.8, "Bader_charge_e": -0.09}, "top_over_its_two_ends_eV": {"r²SCAN": [0.49, 0.16]}, "top_over_the_lowest_form_eV": {"r²SCAN": 0.56}}, {"hop": 4, "between_forms": ["I", "D"], "atoms_that_move_A": [["Cu", 2.48], ["Mg", 1.87]], "Mg_at_the_top": {"height_A": 1.15, "neighbours_A": {"Cu": [2.5, 2.51, 2.52, 2.54, 2.57, 2.58, 2.58, 2.58, 2.62, 2.66, 2.68]}, "next_atom_beyond_those_A": 3.32, "Voronoi_volume_A3": 12.7, "Bader_charge_e": 1.58}, "top_over_its_two_ends_eV": {"r²SCAN": [0.11, 0.76]}, "top_over_the_lowest_form_eV": {"r²SCAN": 0.91}}, {"hop": 5, "between_forms": ["H", "I"], "atoms_that_move_A": [["Cu", 2.09]], "Cu_at_the_top": {"height_A": 1.35, "neighbours_A": {"Cu": [2.38, 2.49, 2.5, 2.61, 2.66, 2.72, 2.76, 2.77, 2.96, 2.96, 3.03]}, "next_atom_beyond_those_A": 3.16, "Voronoi_volume_A3": 14.9, "Bader_charge_e": 0.1}, "top_over_its_two_ends_eV": {"r²SCAN": [0.2, 0.18]}, "top_over_the_lowest_form_eV": {"r²SCAN": 0.98}}, {"hop": 6, "between_forms": ["one that isn't listed", "one that isn't listed"], "atoms_that_move_A": [["Cu", 2.49]], "Cu_at_the_top": {"height_A": 0.62, "neighbours_A": {"Cu": [2.3, 2.36, 2.46, 2.53, 2.64, 2.68, 2.75], "Mg": [2.55]}, "next_atom_beyond_those_A": 3.08, "Voronoi_volume_A3": 14.6, "Bader_charge_e": -0.08}, "top_over_the_lowest_form_eV": {"r²SCAN": 1.03}}, {"hop": 7, "between_forms": ["H", "F"], "atoms_that_move_A": [["Cu", 2.37]], "Cu_at_the_top": {"height_A": 0.41, "neighbours_A": {"Cu": [2.3, 2.34, 2.35, 2.42, 2.53, 2.8, 2.88], "Mg": [2.57]}, "next_atom_beyond_those_A": 2.93, "Voronoi_volume_A3": 13.7, "Bader_charge_e": -0.1}, "top_over_its_two_ends_eV": {"r²SCAN": [0.29, 0.71]}, "top_over_the_lowest_form_eV": {"r²SCAN": 1.06}}], "lowest_route_along_[1-10]": {"hops_in_a_repeat": 5, "repeat_A": {"[1-10]": 2.53, "[11-1]": 0.0}, "highest_hop": 3, "migration_barrier_eV": {"r²SCAN": 0.56, "PBEsol": 0.6, "RPBE": 0.47}}, "lowest_route_along_[11-1]": {"highest_hop": 7, "migration_barrier_eV": {"r²SCAN": 1.06, "PBEsol": 1.1, "RPBE": 0.89}}}, {"defect": "Mg as an interstitial, or on a site beside an interstitial Cu atom", "searched": {"PET-MAD": {"starts": 193, "forms": 67, "paths": 847}, "r²SCAN": {"forms": 17, "paths": 8, "further_tops_looked_at": 16}}, "forms": [{"form": "A", "Mg": {"height_A": 0.82, "neighbours_A": {"Cu": [2.53, 2.58, 2.59, 2.6, 2.62, 2.62, 2.63, 2.65, 2.87, 2.97, 3.0, 3.07, 3.14]}, "next_atom_beyond_those_A": 3.37, "Voronoi_volume_A3": 14.2, "from_the_nearest_Cu_site_A": 0.07, "Bader_charge_e": 1.59}, "Cu_atom_farthest_off_a_site": {"height_A": 0.12, "neighbours_A": {"Cu": [2.21, 2.21, 2.33, 2.34, 2.36, 2.48, 2.49, 2.51, 2.64, 2.83]}, "next_atom_beyond_those_A": 3.34, "Voronoi_volume_A3": 10.8, "from_the_nearest_Cu_site_A": 1.31}, "Mg_to_that_A": 3.52, "host_atoms_well_off_their_sites": 2, "over_the_lowest_form_eV": {"r²SCAN": 0.0}}, {"form": "B", "Mg": {"height_A": 2.01, "neighbours_A": {"Cu": [2.53, 2.58, 2.58, 2.6, 2.62, 2.62, 2.63, 2.64, 2.87, 2.96, 3.0, 3.08, 3.16]}, "next_atom_beyond_those_A": 3.36, "Voronoi_volume_A3": 14.2, "from_the_nearest_Cu_site_A": 0.76, "Bader_charge_e": 1.59}, "Cu_atom_farthest_off_a_site": {"height_A": 1.08, "neighbours_A": {"Cu": [2.21, 2.22, 2.33, 2.34, 2.36, 2.48, 2.48, 2.51, 2.67, 2.81]}, "next_atom_beyond_those_A": 3.35, "Voronoi_volume_A3": 10.9, "from_the_nearest_Cu_site_A": 1.61}, "Mg_to_that_A": 3.53, "host_atoms_well_off_their_sites": 7, "over_the_lowest_form_eV": {"r²SCAN": 0.01}}, {"form": "C", "Mg": {"height_A": 1.31, "neighbours_A": {"Cu": [2.52, 2.57, 2.59, 2.59, 2.6, 2.62, 2.63, 2.63]}, "next_atom_beyond_those_A": 2.95, "Voronoi_volume_A3": 14.0, "from_the_nearest_Cu_site_A": 0.61, "Bader_charge_e": 1.59}, "Cu_atom_farthest_off_a_site": {"height_A": 2.32, "neighbours_A": {"Cu": [2.43, 2.5, 2.52, 2.52, 2.53, 2.54, 2.57, 2.61, 2.66, 2.73, 2.8, 2.88]}, "next_atom_beyond_those_A": 3.33, "Voronoi_volume_A3": 12.7, "from_the_nearest_Cu_site_A": 1.38}, "Mg_to_that_A": 3.33, "host_atoms_well_off_their_sites": 8, "over_the_lowest_form_eV": {"r²SCAN": 0.03}}, {"form": "D", "Mg": {"height_A": 0.08, "neighbours_A": {"Cu": [2.5, 2.55, 2.58, 2.59, 2.6, 2.61, 2.61, 2.62, 2.66, 2.71, 2.86, 2.89]}, "next_atom_beyond_those_A": 3.5, "Voronoi_volume_A3": 13.4, "from_the_nearest_Cu_site_A": 0.61, "Bader_charge_e": 1.59}, "Cu_atom_farthest_off_a_site": {"height_A": 1.1, "neighbours_A": {"Cu": [2.21, 2.25, 2.33, 2.36, 2.37, 2.49, 2.6, 2.6, 2.71], "Mg": [2.59]}, "next_atom_beyond_those_A": 3.35, "Voronoi_volume_A3": 11.1, "from_the_nearest_Cu_site_A": 1.57}, "Mg_to_that_A": 2.59, "host_atoms_well_off_their_sites": 5, "over_the_lowest_form_eV": {"r²SCAN": 0.29}}, {"form": "E", "Mg": {"height_A": 1.26, "neighbours_A": {"Cu": [2.41, 2.41, 2.44, 2.44, 2.5]}, "next_atom_beyond_those_A": 2.88, "Voronoi_volume_A3": 14.3, "from_the_nearest_Cu_site_A": 1.27, "Bader_charge_e": 1.57}, "host_atoms_well_off_their_sites": 2, "over_the_lowest_form_eV": {"r²SCAN": 0.72}}, {"form": "F", "Mg": {"height_A": 0.12, "neighbours_A": {"Cu": [2.22, 2.38, 2.39, 2.45, 2.45]}, "next_atom_beyond_those_A": 2.86, "Voronoi_volume_A3": 12.8, "from_the_nearest_Cu_site_A": 1.0, "Bader_charge_e": 1.58}, "Cu_atom_farthest_off_a_site": {"height_A": 2.03, "neighbours_A": {"Mg": [2.22], "Cu": [2.25, 2.26, 2.31, 2.54, 2.54, 2.56, 2.56, 2.56, 2.57]}, "next_atom_beyond_those_A": 3.13, "Voronoi_volume_A3": 10.7, "from_the_nearest_Cu_site_A": 1.24}, "Mg_to_that_A": 2.22, "host_atoms_well_off_their_sites": 1, "over_the_lowest_form_eV": {"r²SCAN": 0.91}}], "lowest_form_over_the_lowest_state_of_Mg_here_eV": {"r²SCAN": 1.07, "PBEsol": 1.13, "RPBE": 0.95}, "main_hops": [{"hop": 1, "between_forms": ["one that isn't listed", "one that isn't listed"], "atoms_that_move_A": [["Cu", 2.34], ["Cu", 2.34]], "Cu_at_the_top": {"height_A": 0.59, "neighbours_A": {"Cu": [2.27, 2.27, 2.34, 2.42, 2.42, 2.46, 2.49, 2.62, 2.77]}, "next_atom_beyond_those_A": 2.95, "Voronoi_volume_A3": 11.6, "Bader_charge_e": -0.11}, "top_over_the_lowest_form_eV": {"r²SCAN": 0.66}}, {"hop": 2, "between_forms": ["A", "E"], "atoms_that_move_A": [["Cu", 2.56], ["Cu", 1.43], ["Mg", 1.41]], "Mg_at_the_top": {"height_A": 1.26, "neighbours_A": {"Cu": [2.41, 2.41, 2.44, 2.44, 2.5]}, "next_atom_beyond_those_A": 2.88, "Voronoi_volume_A3": 14.3, "Bader_charge_e": 1.57}, "top": "Its higher end, as no barrier was found between the two.", "top_over_its_two_ends_eV": {"r²SCAN": [0.72, 0.0]}, "top_over_the_lowest_form_eV": {"r²SCAN": 0.72}}, {"hop": 3, "between_forms": ["one that isn't listed", "one that isn't listed"], "atoms_that_move_A": [["Cu", 2.07], ["Mg", 1.58], ["Cu", 0.99]], "Mg_at_the_top": {"height_A": 1.23, "neighbours_A": {"Cu": [2.23, 2.36, 2.45, 2.49, 2.52, 2.67, 2.69, 2.77, 2.77]}, "next_atom_beyond_those_A": 2.94, "Voronoi_volume_A3": 12.8, "Bader_charge_e": 1.57}, "top_over_the_lowest_form_eV": {"r²SCAN": 0.97}}, {"hop": 4, "between_forms": ["D", "F"], "atoms_that_move_A": [["Cu", 2.04], ["Mg", 1.53], ["Cu", 0.94]], "Mg_at_the_top": {"height_A": 0.02, "neighbours_A": {"Cu": [2.23, 2.36, 2.44, 2.48, 2.51, 2.69, 2.69, 2.76, 2.8]}, "next_atom_beyond_those_A": 2.96, "Voronoi_volume_A3": 12.7, "Bader_charge_e": 1.57}, "top_over_its_two_ends_eV": {"r²SCAN": [0.69, 0.07]}, "top_over_the_lowest_form_eV": {"r²SCAN": 0.98}}, {"hop": 5, "between_forms": ["one that isn't listed", "one that isn't listed"], "atoms_that_move_A": [["Cu", 2.01], ["Mg", 1.45], ["Cu", 0.99]], "Mg_at_the_top": {"height_A": 0.82, "neighbours_A": {"Cu": [2.29, 2.38, 2.41, 2.46, 2.47, 2.67, 2.68, 2.85, 2.85, 2.89]}, "next_atom_beyond_those_A": 3.16, "Voronoi_volume_A3": 13.1, "Bader_charge_e": 1.57}, "top_over_the_lowest_form_eV": {"r²SCAN": 0.98}}, {"hop": 6, "between_forms": ["one that isn't listed", "one that isn't listed"], "atoms_that_move_A": [["Cu", 2.05], ["Mg", 1.5], ["Cu", 1.06]], "Mg_at_the_top": {"height_A": 0.38, "neighbours_A": {"Cu": [2.29, 2.38, 2.41, 2.46, 2.47, 2.66, 2.67, 2.87, 2.87, 2.88]}, "next_atom_beyond_those_A": 3.16, "Voronoi_volume_A3": 13.1, "Bader_charge_e": 1.57}, "top_over_the_lowest_form_eV": {"r²SCAN": 0.98}}], "lowest_route_along_[1-10]": {"hops_in_a_repeat": 5, "repeat_A": {"[1-10]": 2.53, "[11-1]": 0.0}, "highest_hop": 2, "migration_barrier_eV": {"r²SCAN": 0.72, "PBEsol": 0.75, "RPBE": 0.64}}, "lowest_route_along_[11-1]": {"hops_in_a_repeat": 7, "repeat_A": {"[1-10]": 0.0, "[11-1]": 6.19}, "highest_hop": 6, "migration_barrier_eV": {"r²SCAN": 0.98, "PBEsol": 1.01, "RPBE": 0.85}}}], "result": {"in the perfect crystal": {"carried_in_r²SCAN_by": "Mg in place of Cu, with one Cu vacancy", "activation_energy_eV": {"r²SCAN": 1.79, "PBEsol": 1.88, "RPBE": 1.54}}, "along [1-10]": {"carried_in_r²SCAN_by": "Mg in place of Cu, with one Cu vacancy", "activation_energy_eV": {"r²SCAN": 1.14, "PBEsol": 1.22, "RPBE": 0.97}}, "along [11-1]": {"carried_in_r²SCAN_by": "Mg in place of Cu, with one Cu vacancy", "activation_energy_eV": {"r²SCAN": 1.64, "PBEsol": 1.72, "RPBE": 1.39}}, "segregation_energy_eV_negative_if_bound": {"r²SCAN": -0.33, "PBEsol": -0.32, "RPBE": -0.28}, "easiest_top_over_the_lowest_state_in_the_perfect_crystal_eV": {"r²SCAN": 0.81, "PBEsol": 0.89, "RPBE": 0.69}, "easiest_direction_less_the_perfect_crystal_eV": {"r²SCAN": -0.65, "PBEsol": -0.66, "RPBE": -0.57}, "agreement": "The methods agree on the sign. In r²SCAN, PBEsol and RPBE the activation energy is lower along the boundary. They span 0.09 eV, or 14% of the largest.", "with_the_segregation_energy_counted": {"about": "That difference plus the segregation energy is the change in the activation energy of the flux of Mg, while it's dilute and in equilibrium with the perfect crystal. A strongly bound one soon fills its sites, and then gains less.", "easiest_direction_less_the_perfect_crystal_eV": {"r²SCAN": -0.98, "PBEsol": -0.98, "RPBE": -0.85}, "agreement": "The methods agree on the sign. In r²SCAN, PBEsol and RPBE that flux has a lower activation energy along the boundary. They span 0.13 eV, or 13% of the largest."}, "log10_rates": {"about": "The common logarithm of (kT/h) exp(−E/kT), per second, with that activation energy as E. The prefactor is assumed, and entropies and correlation are left out, so it may be off by a few powers of ten.", "at_100_C": {"easiest direction": {"r²SCAN": -2.5, "PBEsol": -3.6, "RPBE": -0.2, "spread": 3.4}, "perfect crystal": {"r²SCAN": -11.3, "PBEsol": -12.5, "RPBE": -7.9, "spread": 4.6}}, "at_400_C": {"easiest direction": {"r²SCAN": 4.6, "PBEsol": 4.0, "RPBE": 5.9, "spread": 1.9}, "perfect crystal": {"r²SCAN": -0.3, "PBEsol": -0.9, "RPBE": 1.6, "spread": 2.5}}}}, "structures": {"of": "Mg in place of Cu, with one Cu vacancy, at the boundary, relaxed in r²SCAN", "cell_A": [[5.0567, 6.1932, 0.0], [-5.0567, 6.1932, 0.0], [0.0, 0.0, 42.5377]], "boundary_at_z_A": 21.27, "symbols": "Cu Cu Cu Cu Cu Cu Cu Cu Cu Cu Cu Cu Cu Cu Cu Cu Cu Cu Cu Cu Cu Cu Cu Cu Cu Cu Cu Cu Cu Cu Cu Cu Cu Cu Cu Cu Cu Cu Cu Cu Cu Cu Cu Cu Cu Cu Cu Cu Cu Cu Cu Cu Cu Cu Cu Cu Cu Cu Cu Cu Cu Cu Cu Cu Cu Cu Cu Cu Cu Cu Cu Cu Cu Cu Cu Cu Cu Cu Cu Cu Cu Cu Cu Cu Cu Cu Cu Cu Cu Cu Cu Cu Cu Cu Cu Cu Cu Cu Cu Cu Cu Cu Cu Cu Cu Cu Cu Cu Cu Cu Cu Cu Cu Cu Cu Cu Cu Cu Cu Cu Cu Cu Cu Cu Cu Cu Cu Cu Cu Cu Cu Cu Cu Cu Cu Cu Cu Cu Cu Cu Cu Cu Cu Cu Cu Cu Cu Cu Cu Cu Cu Cu Cu Cu Cu Cu Cu Cu Cu Cu Cu Cu Cu Cu Cu Cu Cu Cu Cu Cu Cu Cu Cu Cu Cu Cu Cu Cu Cu Cu Cu Cu Cu Cu Cu Cu Cu Cu Cu Cu Cu Cu Cu Cu Cu Cu Cu Cu Cu Cu Cu Cu Cu Cu Cu Cu Cu Cu Cu Cu Cu Cu Cu Cu Cu Cu Cu Cu Cu Cu Cu Cu Cu Cu Cu Cu Cu Cu Cu Cu Mg", "lowest_form_A": [[-1.26, 10.34, 0.87], [-2.53, 6.25, 0.92], [-2.53, 9.82, 40.98], [-1.26, 11.95, 41.42], [-1.26, 8.12, 42.4], [1.26, 4.15, 0.87], [0.0, 0.06, 0.92], [0.0, 3.63, 40.98], [1.26, 5.76, 41.42], [1.26, 1.93, 42.4], [1.26, 10.34, 0.87], [0.0, 6.25, 0.92], [0.0, 9.82, 40.98], [1.26, 11.95, 41.42], [1.26, 8.12, 42.4], [3.79, 10.34, 0.87], [2.53, 6.25, 0.92], [2.53, 9.82, 40.98], [3.79, 11.95, 41.42], [3.79, 8.12, 42.4], [-2.53, 8.51, 2.03], [-1.26, 6.56, 2.96], [-2.52, 10.66, 3.25], [-1.26, 8.69, 4.22], [-2.52, 6.63, 5.03], [-1.26, 10.76, 5.57], [-2.52, 8.71, 6.4], [-1.26, 6.64, 7.16], [-2.53, 10.76, 7.82], [-1.26, 8.7, 8.59], [-2.52, 6.63, 9.33], [-1.26, 10.76, 10.02], [-2.52, 8.7, 10.78], [-1.26, 6.63, 11.52], [-2.53, 10.76, 12.22], [-1.26, 8.69, 12.98], [-2.53, 6.63, 13.71], [-1.26, 10.75, 14.42], [-2.52, 8.69, 15.2], [-1.27, 6.64, 15.88], [-2.5, 10.75, 16.62], [-1.27, 8.73, 17.51], [-2.54, 6.61, 18.03], [-2.56, 8.56, 19.72], [-1.27, 6.49, 20.13], [-1.27, 8.21, 22.02], [-2.5, 12.12, 22.1], [-2.52, 9.97, 23.27], [-1.27, 12.01, 24.17], [-2.53, 7.87, 24.55], [-1.27, 9.89, 25.47], [-2.53, 11.96, 26.28], [-1.27, 7.83, 26.85], [-2.53, 9.88, 27.68], [-1.27, 11.95, 28.43], [-2.53, 7.82, 29.1], [-1.27, 9.88, 29.87], [-2.53, 11.94, 30.6], [-1.27, 7.81, 31.3], [-2.53, 9.87, 32.05], [-1.27, 11.94, 32.78], [-2.53, 7.81, 33.49], [-1.26, 9.87, 34.25], [-2.53, 11.93, 34.96], [-1.26, 7.81, 35.68], [-2.53, 9.87, 36.45], [-1.26, 11.92, 37.14], [-2.53, 7.8, 37.85], [-1.26, 9.86, 38.68], [-2.53, 11.91, 39.3], [-1.26, 7.8, 40.01], [0.0, 2.32, 2.03], [1.27, 0.36, 2.96], [0.0, 4.47, 3.26], [1.27, 2.5, 4.22], [0.0, 0.43, 5.03], [1.27, 4.56, 5.57], [0.0, 2.52, 6.4], [1.27, 0.44, 7.16], [0.0, 4.57, 7.82], [1.27, 2.51, 8.59], [0.0, 0.44, 9.33], [1.26, 4.57, 10.03], [0.0, 2.5, 10.78], [1.27, 0.44, 11.51], [0.0, 4.56, 12.23], [1.27, 2.5, 12.98], [-0.0, 0.43, 13.68], [1.27, 4.56, 14.41], [0.0, 2.49, 15.16], [1.25, 0.42, 15.88], [0.0, 4.55, 16.57], [1.28, 2.48, 17.37], [-0.03, 0.43, 18.06], [1.27, 4.53, 18.72], [0.05, 2.59, 19.57], [1.21, 0.32, 20.14], [1.29, 4.1, 21.12], [1.24, 1.89, 22.21], [-0.01, 6.0, 22.12], [0.02, 3.8, 23.31], [1.28, 5.8, 24.16], [0.01, 1.69, 24.67], [1.27, 3.7, 25.49], [0.0, 5.77, 26.26], [1.27, 1.64, 26.88], [0.0, 3.69, 27.68], [1.26, 5.76, 28.42], [0.0, 1.63, 29.11], [1.26, 3.68, 29.86], [-0.0, 5.75, 30.59], [1.26, 1.62, 31.3], [-0.0, 3.68, 32.05], [1.26, 5.74, 32.78], [-0.0, 1.62, 33.49], [1.26, 3.68, 34.25], [-0.0, 5.74, 34.96], [1.26, 1.61, 35.68], [0.0, 3.67, 36.45], [1.26, 5.73, 37.14], [0.0, 1.61, 37.85], [1.26, 3.67, 38.68], [0.0, 5.72, 39.31], [1.26, 1.61, 40.01], [0.0, 8.51, 2.03], [1.27, 6.56, 2.96], [0.0, 10.66, 3.25], [1.27, 8.69, 4.22], [0.0, 6.63, 5.03], [1.27, 10.76, 5.57], [0.0, 8.71, 6.4], [1.26, 6.64, 7.16], [0.0, 10.76, 7.82], [1.26, 8.7, 8.59], [0.0, 6.63, 9.33], [1.26, 10.76, 10.03], [-0.0, 8.7, 10.78], [1.26, 6.63, 11.51], [-0.0, 10.76, 12.22], [1.26, 8.69, 12.98], [0.0, 6.63, 13.71], [1.25, 10.75, 14.41], [-0.01, 8.69, 15.2], [1.28, 6.62, 15.88], [-0.03, 10.75, 16.62], [1.25, 8.67, 17.37], [0.0, 6.61, 18.03], [1.25, 10.72, 18.72], [0.03, 8.56, 19.73], [1.32, 6.51, 20.15], [1.23, 10.29, 21.12], [1.28, 8.08, 22.22], [-0.04, 12.12, 22.09], [-0.02, 9.97, 23.27], [1.24, 11.99, 24.16], [-0.01, 7.87, 24.55], [1.24, 9.89, 25.49], [-0.01, 11.96, 26.28], [1.25, 7.83, 26.88], [-0.01, 9.88, 27.68], [1.26, 11.95, 28.42], [-0.01, 7.82, 29.1], [1.26, 9.88, 29.86], [-0.0, 11.94, 30.6], [1.26, 7.81, 31.3], [-0.0, 9.87, 32.05], [1.26, 11.94, 32.78], [-0.0, 7.81, 33.49], [1.26, 9.87, 34.25], [0.0, 11.93, 34.96], [1.26, 7.81, 35.68], [0.0, 9.87, 36.45], [1.26, 11.92, 37.14], [0.0, 7.8, 37.85], [1.26, 9.86, 38.68], [0.0, 11.92, 39.3], [1.26, 7.8, 40.01], [2.53, 8.51, 2.03], [3.8, 6.56, 2.96], [2.53, 10.66, 3.25], [3.8, 8.69, 4.22], [2.53, 6.63, 5.03], [3.8, 10.76, 5.57], [2.53, 8.71, 6.4], [3.8, 6.64, 7.16], [2.53, 10.76, 7.82], [3.79, 8.7, 8.59], [2.53, 6.63, 9.33], [3.79, 10.76, 10.03], [2.53, 8.7, 10.78], [3.79, 6.63, 11.5], [2.52, 10.76, 12.22], [3.79, 8.69, 12.97], [2.53, 6.62, 13.68], [3.79, 10.75, 14.4], [2.52, 8.68, 15.16], [3.79, 6.62, 15.87], [2.52, 10.74, 16.57], [3.79, 8.68, 17.36], [2.56, 6.62, 18.06], [3.79, 10.73, 18.72], [2.47, 8.78, 19.57], [3.79, 6.99, 20.28], [3.79, 10.22, 21.15], [3.78, 8.05, 22.5], [2.53, 12.2, 22.12], [2.5, 9.99, 23.31], [3.79, 11.98, 24.18], [2.5, 7.88, 24.67], [3.79, 9.88, 25.5], [2.52, 11.96, 26.26], [3.79, 7.83, 26.9], [2.52, 9.88, 27.68], [3.79, 11.95, 28.41], [2.52, 7.82, 29.11], [3.79, 9.88, 29.86], [2.53, 11.94, 30.59], [3.79, 7.81, 31.3], [2.53, 9.87, 32.05], [3.79, 11.94, 32.78], [2.53, 7.81, 33.49], [3.79, 9.87, 34.24], [2.53, 11.93, 34.96], [3.79, 7.81, 35.68], [2.53, 9.87, 36.45], [3.79, 11.93, 37.14], [2.53, 7.8, 37.85], [3.79, 9.86, 38.68], [2.53, 11.92, 39.31], [3.79, 7.8, 40.01], [-1.27, 10.79, 19.69]], "top_of_the_easiest_route_A": [[-1.26, 10.34, 0.87], [-2.53, 6.25, 0.92], [-2.53, 9.82, 40.98], [-1.26, 11.95, 41.42], [-1.26, 8.12, 42.4], [1.26, 4.15, 0.87], [0.0, 0.06, 0.92], [0.0, 3.63, 40.98], [1.26, 5.76, 41.42], [1.26, 1.93, 42.4], [1.26, 10.34, 0.87], [0.0, 6.25, 0.92], [0.0, 9.82, 40.98], [1.26, 11.95, 41.42], [1.26, 8.12, 42.4], [3.79, 10.34, 0.87], [2.53, 6.25, 0.92], [2.53, 9.82, 40.98], [3.79, 11.95, 41.42], [3.79, 8.12, 42.4], [-2.52, 8.51, 2.03], [-1.26, 6.55, 2.95], [-2.52, 10.65, 3.26], [-1.26, 8.67, 4.22], [-2.52, 6.6, 5.03], [-1.26, 10.73, 5.58], [-2.52, 8.68, 6.4], [-1.26, 6.6, 7.16], [-2.52, 10.73, 7.82], [-1.26, 8.67, 8.59], [-2.52, 6.59, 9.33], [-1.26, 10.72, 10.03], [-2.52, 8.65, 10.78], [-1.25, 6.59, 11.5], [-2.52, 10.71, 12.22], [-1.25, 8.64, 12.97], [-2.52, 6.58, 13.69], [-1.26, 10.7, 14.42], [-2.52, 8.64, 15.18], [-1.24, 6.57, 15.86], [-2.52, 10.69, 16.62], [-1.25, 8.62, 17.37], [-2.52, 6.56, 17.99], [-2.54, 8.57, 19.56], [-1.26, 6.48, 20.11], [-1.2, 10.68, 18.75], [-2.55, 12.36, 22.24], [-2.61, 10.11, 23.34], [-1.28, 12.08, 24.24], [-2.56, 7.98, 24.61], [-1.3, 9.97, 25.52], [-2.56, 12.03, 26.31], [-1.29, 7.9, 26.9], [-2.56, 9.94, 27.7], [-1.28, 12.01, 28.44], [-2.55, 7.88, 29.12], [-1.28, 9.93, 29.88], [-2.54, 11.99, 30.61], [-1.28, 7.86, 31.32], [-2.54, 9.92, 32.06], [-1.28, 11.98, 32.79], [-2.54, 7.84, 33.5], [-1.27, 9.9, 34.26], [-2.54, 11.96, 34.97], [-1.27, 7.83, 35.68], [-2.54, 9.89, 36.46], [-1.27, 11.94, 37.15], [-2.53, 7.82, 37.86], [-1.27, 9.87, 38.68], [-2.53, 11.92, 39.31], [-1.26, 7.8, 40.01], [0.0, 2.32, 2.03], [1.27, 0.35, 2.95], [0.01, 4.46, 3.26], [1.27, 2.48, 4.22], [0.01, 0.41, 5.03], [1.27, 4.54, 5.58], [0.01, 2.49, 6.4], [1.27, 0.41, 7.16], [0.01, 4.54, 7.82], [1.27, 2.48, 8.59], [0.01, 0.4, 9.32], [1.27, 4.53, 10.02], [0.01, 2.46, 10.78], [1.27, 0.39, 11.51], [0.01, 4.52, 12.22], [1.27, 2.45, 12.98], [0.01, 0.38, 13.69], [1.28, 4.51, 14.42], [0.0, 2.44, 15.18], [1.27, 0.38, 15.86], [0.03, 4.5, 16.61], [1.25, 2.45, 17.4], [0.0, 0.38, 18.02], [1.3, 4.49, 18.9], [-0.03, 2.48, 19.7], [1.24, 0.35, 20.12], [2.97, 4.27, 20.96], [1.21, 2.19, 21.94], [0.02, 5.99, 22.12], [-0.03, 3.88, 23.32], [1.21, 5.9, 24.23], [-0.02, 1.77, 24.58], [1.22, 3.78, 25.52], [-0.04, 5.85, 26.3], [1.24, 1.71, 26.89], [-0.03, 3.75, 27.7], [1.24, 5.82, 28.45], [-0.02, 1.68, 29.11], [1.24, 3.74, 29.88], [-0.02, 5.8, 30.61], [1.25, 1.67, 31.32], [-0.02, 3.72, 32.06], [1.25, 5.78, 32.79], [-0.01, 1.65, 33.5], [1.25, 3.71, 34.26], [-0.01, 5.77, 34.97], [1.26, 1.64, 35.68], [-0.01, 3.7, 36.46], [1.26, 5.75, 37.15], [-0.0, 1.63, 37.86], [1.26, 3.68, 38.68], [-0.0, 5.73, 39.31], [1.26, 1.61, 40.01], [0.0, 8.51, 2.03], [1.27, 6.55, 2.95], [0.01, 10.65, 3.26], [1.27, 8.67, 4.22], [0.01, 6.6, 5.03], [1.27, 10.73, 5.58], [0.01, 8.68, 6.4], [1.27, 6.6, 7.16], [0.01, 10.73, 7.82], [1.27, 8.67, 8.59], [0.01, 6.6, 9.32], [1.27, 10.72, 10.03], [0.01, 8.66, 10.78], [1.27, 6.59, 11.5], [0.01, 10.71, 12.22], [1.27, 8.64, 12.97], [0.01, 6.58, 13.68], [1.27, 10.7, 14.4], [0.02, 8.63, 15.17], [1.28, 6.57, 15.87], [0.02, 10.69, 16.58], [1.28, 8.62, 17.39], [0.02, 6.56, 18.03], [1.3, 10.69, 18.73], [-0.02, 8.66, 19.63], [1.27, 6.6, 20.18], [1.06, 10.36, 21.12], [1.29, 8.2, 22.27], [-0.03, 12.31, 22.17], [-0.03, 10.13, 23.34], [1.25, 12.09, 24.21], [-0.02, 7.99, 24.64], [1.25, 9.97, 25.52], [-0.02, 12.03, 26.3], [1.24, 7.9, 26.9], [-0.02, 9.94, 27.7], [1.25, 12.01, 28.44], [-0.02, 7.88, 29.12], [1.25, 9.93, 29.88], [-0.02, 12.0, 30.61], [1.25, 7.86, 31.31], [-0.01, 9.92, 32.06], [1.25, 11.98, 32.79], [-0.01, 7.85, 33.5], [1.25, 9.9, 34.26], [-0.01, 11.96, 34.97], [1.26, 7.83, 35.68], [-0.01, 9.89, 36.46], [1.26, 11.94, 37.15], [-0.0, 7.82, 37.86], [1.26, 9.87, 38.68], [-0.0, 11.92, 39.31], [1.26, 7.8, 40.01], [2.53, 8.51, 2.03], [3.8, 6.55, 2.95], [2.54, 10.65, 3.26], [3.8, 8.67, 4.22], [2.54, 6.6, 5.03], [3.8, 10.73, 5.58], [2.54, 8.68, 6.4], [3.8, 6.6, 7.16], [2.54, 10.73, 7.82], [3.8, 8.67, 8.59], [2.54, 6.6, 9.32], [3.8, 10.72, 10.02], [2.54, 8.65, 10.78], [3.8, 6.59, 11.5], [2.54, 10.71, 12.22], [3.8, 8.64, 12.97], [2.54, 6.58, 13.69], [3.81, 10.7, 14.4], [2.54, 8.63, 15.17], [3.8, 6.57, 15.87], [2.55, 10.69, 16.56], [3.79, 8.62, 17.4], [2.53, 6.56, 18.05], [3.82, 10.66, 18.73], [2.51, 8.7, 19.73], [3.77, 6.56, 20.16], [3.75, 10.37, 21.12], [3.8, 8.22, 22.22], [2.46, 12.25, 22.12], [2.5, 10.09, 23.3], [3.77, 12.09, 24.17], [2.51, 7.97, 24.61], [3.76, 9.97, 25.5], [2.51, 12.04, 26.29], [3.77, 7.9, 26.88], [2.51, 9.95, 27.69], [3.77, 12.01, 28.44], [2.51, 7.88, 29.11], [3.77, 9.93, 29.88], [2.51, 12.0, 30.61], [3.78, 7.86, 31.32], [2.51, 9.92, 32.06], [3.78, 11.98, 32.79], [2.52, 7.84, 33.5], [3.78, 9.9, 34.26], [2.52, 11.96, 34.97], [3.78, 7.83, 35.68], [2.52, 9.89, 36.46], [3.79, 11.94, 37.15], [2.52, 7.82, 37.86], [3.79, 9.87, 38.68], [2.53, 11.92, 39.31], [3.79, 7.8, 40.01], [-1.25, 8.25, 22.08]]}, "run_times": ["search for forms and paths on the learned potential PET-MAD, 24 runs (107 to 233 atoms): 2 to 4,138 s each on 8 vCPUs (AMD EPYC, Intel Xeon).", "search for forms and paths on the learned potential PET-MAD, 2 runs (231 to 233 atoms): 7,596 to 13,571 s each on 16 vCPUs (AMD EPYC).", "force constants on the learned potential PET-MAD, from which DFT's optimiser starts, 33 runs (231 to 233 atoms): 78 to 373 s each on 8 vCPUs (AMD EPYC, Intel Xeon).", "r²SCAN relaxations of forms, paths and saddles in the DFT code, 37 runs (231 to 233 atoms): 1 to 96 s each on one H100.", "r²SCAN single point, with a search for lower electronic states, in the DFT code, 36 runs (107 to 233 atoms): 37 to 140 s each on one H100.", "PBEsol stresses of the perfect crystal, for its lattice, in the DFT code (1 atoms): 4 s on 16 vCPUs (AMD EPYC).", "PBEsol single point, with a search for lower electronic states, in the DFT code, 13 runs (231 to 233 atoms): 44 to 50 s each on one H100.", "RPBE stresses of the perfect crystal, for its lattice, in the DFT code (1 atoms): 5 s on 16 vCPUs (AMD EPYC).", "RPBE single point, with a search for lower electronic states, in the DFT code, 13 runs (231 to 233 atoms): 44 to 50 s each on one H100.", "r²SCAN single point, with a search for lower electronic states, in the DFT code (232 atoms): 110 s on one H200.", "PBEsol single point, with a search for lower electronic states, in the DFT code (232 atoms): 45 s on one H200.", "RPBE single point, with a search for lower electronic states, in the DFT code (232 atoms): 41 s on one H200.", "r²SCAN relaxations of forms, paths and saddles in the DFT code, 5 runs (107 to 108 atoms): 139 to 314 s each on 8 vCPUs (AMD EPYC, AMD EPYC 9755, Intel Xeon).", "PBEsol single point, with a search for lower electronic states, in the DFT code, 4 runs (107 to 108 atoms): 311 to 747 s each on 8 vCPUs (AMD EPYC, AMD EPYC 9755).", "RPBE single point, with a search for lower electronic states, in the DFT code, 4 runs (107 to 108 atoms): 339 to 674 s each on 8 vCPUs (AMD EPYC, AMD EPYC 9755).", "r²SCAN single point, with a search for lower electronic states, in the DFT code (108 atoms): 371 s on 16 vCPUs (AMD EPYC)."]}